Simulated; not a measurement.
{"series": "Adsorption of Hacac on H-ended (100) faces", "what_changes": "the semiconductor", "about": "These values are gathered from the members' own records, and the series may have further members that aren't given here. A pair of members is compared in the methods that have both. The methods disagree on it if two put it in opposite orders, each by more than any stated margin, and it's otherwise too close to tell if one is within that margin. Signs are counted likewise. A percentage is null where the mean size is within the margin. Agreement between methods doesn't show that they're right.", "quantities": [{"quantity": "adsorption energy, in eV", "methods_and_checks": ["Plane-wave PAW DFT, with one adsorbate in a periodic slab's cell. A learned potential proposed the poses, r²SCAN+rVV10 relaxed the best, and the other functionals took its lowest structure, which they relaxed again on metals and left as it was elsewhere, so another form may be lower in them. Each value is for the lowest structure found in which the adsorbate stays whole, counted from the clean slab and the free adsorbate, and is negative for binding. A member that reacted in every start, or in effect in its lowest structure, is missing. Reactions weren't searched for and no barrier was calculated, so a member with no remark on a lower product may be only metastable too. Members can also differ in their cell, as each one's coverage shows, and unlike surfaces in their slab's thickness and in how fully they're ended."], "members": [{"member": "diamond(100)-(2×1), with one H on each dimer atom", "note": "1.0 per nm²; no bond to the surface; its class is unchecked against measurements", "r²SCAN+rVV10": -0.51, "rev-vdW-DF2": -0.43, "RPBE-D3": -0.48, "HSE06-D3": -0.5, "ωB97M-V": -0.61}, {"member": "Si(100)-(2×1), with one H on each dimer atom", "note": "0.8 per nm²; no bond to the surface; the search also met a lower product of a reaction, at -1.13 eV in r²SCAN+rVV10; its class is unchecked against measurements", "r²SCAN+rVV10": -0.39, "rev-vdW-DF2": -0.35, "RPBE-D3": -0.28, "HSE06-D3": -0.44, "ωB97M-V": -0.55}, {"member": "Si₀.₅Ge₀.₅(100)-(2×1), with one H on each dimer atom", "note": "0.8 per nm²; no bond to the surface; the search also met a lower product of a reaction, at -1.17 eV in r²SCAN+rVV10; its class is unchecked against measurements", "r²SCAN+rVV10": -0.43, "rev-vdW-DF2": -0.37, "RPBE-D3": -0.33, "HSE06-D3": -0.48, "ωB97M-V": -0.57}, {"member": "Ge(100)-(2×1), with one H on each dimer atom", "note": "0.8 per nm²; no bond to the surface; its class is unchecked against measurements", "r²SCAN+rVV10": -0.46, "rev-vdW-DF2": -0.38, "RPBE-D3": -0.35, "HSE06-D3": -0.51, "ωB97M-V": -0.6}, {"member": "GaAs(100)-(2×2), ending in As dimers with one H each", "note": "0.8 per nm²; no bond to the surface; its class is unchecked against measurements", "r²SCAN+rVV10": -0.63, "rev-vdW-DF2": -0.53, "RPBE-D3": -0.54, "HSE06-D3": -0.72, "ωB97M-V": -0.75}, {"member": "InP(100)-(2×2), ending in P dimers with one H each", "note": "0.7 per nm²; no bond to the surface; its class is unchecked against measurements", "r²SCAN+rVV10": -0.83, "rev-vdW-DF2": -0.74, "RPBE-D3": -0.74, "HSE06-D3": -0.89, "ωB97M-V": -0.93}], "agreement": {"margin": 0.05, "all methods": {"on_each_member's_sign": {"agree": 6, "disagree": 0}, "on_each_pair's_order": {"agree": 10, "disagree": 0, "too_close_to_tell": 5}}, "rev-vdW-DF2 against r²SCAN+rVV10": {"on_each_member's_sign": {"agree": 6, "disagree": 0}, "on_each_pair's_order": {"agree": 11, "disagree": 0, "too_close_to_tell": 4}, "mean_difference": 0.075, "mean_absolute_difference_as_percent_of_the_mean_size": 13.8, "mean_absolute_difference_in_changes_between_members_as_percent_of_their_mean_size": 13.7}, "RPBE-D3 against r²SCAN+rVV10": {"on_each_member's_sign": {"agree": 6, "disagree": 0}, "on_each_pair's_order": {"agree": 12, "disagree": 0, "too_close_to_tell": 3}, "mean_difference": 0.0883, "mean_absolute_difference_as_percent_of_the_mean_size": 16.3, "mean_absolute_difference_in_changes_between_members_as_percent_of_their_mean_size": 16.5}, "HSE06-D3 against r²SCAN+rVV10": {"on_each_member's_sign": {"agree": 6, "disagree": 0}, "on_each_pair's_order": {"agree": 11, "disagree": 0, "too_close_to_tell": 4}, "mean_difference": -0.0483, "mean_absolute_difference_as_percent_of_the_mean_size": 9.5, "mean_absolute_difference_in_changes_between_members_as_percent_of_their_mean_size": 18.6}, "ωB97M-V against r²SCAN+rVV10": {"on_each_member's_sign": {"agree": 6, "disagree": 0}, "on_each_pair's_order": {"agree": 10, "disagree": 0, "too_close_to_tell": 5}, "mean_difference": -0.127, "mean_absolute_difference_as_percent_of_the_mean_size": 23.4, "mean_absolute_difference_in_changes_between_members_as_percent_of_their_mean_size": 15.4}}}]}